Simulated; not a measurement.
{"formula": "Ti5ZnBi2", "space_group": "I4/mcm", "property": "magnetic ground state among collinear orders", "method": {"name": "r²SCAN", "program": "dft", "known_error": "On metals with no moment on V to Ni or in an f shell in our tests, it told rightly whether a magnet has a net moment or is an antiferromagnet in 4 of 7, gave moments to 7 of 18 that have no magnetic order, and made weak magnets' moments several times too large. Its competing phases and elements may have used any of our builds. Put on one zero, their energies agreed within 0.13 meV per atom in nine of ten, but about one magnetic run in fifty ended in another state."}, "notes": ["The moments are spins alone, and a site's is that within a sphere whose radius is about 0.4 of its atom's shortest bond.", "A label such as Ti2 counts that element's sites, in the structure's order.", "The values with spin–orbit coupling rest on a further run, with no atom moved and the spins started along c. All the others leave it out."], "caution": "Some of these results are doubtful; see the notes after them.", "structure": {"cell": {"a": 10.652, "c": 5.24}, "sites": [["Ti", "4b", 0, 0.5, 0.25], ["Ti", "16k", 0.0734, 0.2127, 0], ["Zn", "4a", 0, 0, 0.25], ["Bi", "8h", 0.1643, 0.6643, 0]], "relaxed_in": "r²SCAN", "starting_structure": "a guess, made by putting other elements into another crystal's structure, and relaxing or resizing it with learned potentials"}, "values": {"magnetic_order": "antiferromagnetic", "kind_of_order_is_decided_in_this_method": true, "net_moment_μB_per_formula_unit": 0.0, "site_moments_μB": {"Ti2": [0.55, -0.55]}, "with_spin_orbit": {"sizes_of_spin_moments_μB": {"Ti": {"from": 0.0, "to": 0.56}}}, "without_it_on_the_same_k_points": {"sizes_of_spin_moments_μB": {"Ti": {"from": 0.0, "to": 0.54}}}, "list_of_orders": [{"order": "the ground state's order (spins opposed in all of the Ti2–Ti2 pairs at 3.04 Å, all at 3.21 Å, none at 3.37 Å, all at 3.39 Å and all at 4.65 Å)", "energy_meV_per_magnetic_atom": -9.0}, {"order": "spins opposed in none of the Ti2–Ti2 pairs at 3.04 Å, none at 3.21 Å, all at 3.37 Å, all at 3.39 Å and all at 4.65 Å", "energy_meV_per_magnetic_atom": -5.2}, {"order": "no moments", "energy_meV_per_magnetic_atom": 0}]}, "ground_state": {"method": "r²SCAN", "program": "dft", "energy_above_hull_meV_per_atom": 12}, "notes_on_the_results": {"notes": ["By their coarse meshes of k-points, the list's energies can be several meV off.", "Spins are opposed in all of the Ti2–Ti2 pairs at 3.05 Å and in all at 3.22 Å. Only some starts reach its moments, and DFT often gives such a metal moments that the real one lacks, so this one's may not be real.", "This is the lowest state found from 34 collinear starts. The list's distances and energies, per magnetic atom, are from rougher runs with fewer k-points, on the structure relaxed from parallel spins. With the two compared states relaxed and with the full k-points, this state lies 10.1 meV per magnetic atom below the state without moments. The atoms that count as magnetic here are 4/5 of the Ti."]}}